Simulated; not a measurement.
{"material": "Im-3m W(110) on P4mm PbTiO₃(100)", "family": "metals on semiconductors and insulators", "design": {"substrate": "PbTiO3", "film": "W", "fit": 1}, "method": "One abrupt interface between two stoichiometric slabs in vacuum, at 0 K, with the film strained to the substrate. Indices are on the axes of each space group's standard setting. Each crystal was relaxed beforehand in r²SCAN+rVV10 in VASP. The learned potential PET-MAD ranked its faces and endings, and with D3 chose the arrangement, and but for magnetic metals and some other magnets set the film's thinning and inner displacements and each slab's far face, which DFT holds as they are. r²SCAN+rVV10 in our DFT code (PAW, 480 eV, dipole correction) relaxed up to 6 Å on each side of the interface, and the same atoms of each slab alone, for up to three pairs of endings. The values are those of the pair with the highest work of separation less the cost of its two cuts, which is the potential's less what the bare slabs gain in DFT. Band edges are those of the unstrained bulk crystals in HSE06, plus any spin–orbit shift from r²SCAN in VASP, lined up by the atoms' potentials in each slab's middle, and followed to the interface along any field there.", "check_against_measurements": {"summary": "The barriers were compared with published measurements on 249 pairs, whatever face was measured and with a pair's two barriers related by its measured gap, and were 0.45 eV off for electrons and 0.53 for holes (root mean square), with the largest misses on wide gaps. Their differences between two substrates under one metal beat predicting none, though for electrons only narrowly without the gaps of over 5 eV, but those between two metals on one substrate didn't: they were 0.44 eV off against 0.38, though 70% of those measured at 0.2 eV or more had the right sign. The works were compared with those of 62 pairs, mostly from liquid drops on ceramics or glass and then raised by 28% (the median by which the solid metals' calculated surface energies exceed their liquids' measured surface tensions), and were 0.76 J/m² too high on average, most of all on nitrides, SiC and diamond, and their differences were worse than predicting none (1.04 against 0.54 J/m²). The dipole is unchecked. Where two metals' barriers were calculated to differ by 0.65 eV or more, the measured difference was typically a third of that, so a ranking of metals is the calculation's, and may not hold in real contacts. The 25 electron barriers that were calculated at 0.6 eV or less, with 1.5 eV or more for holes, were 0.5 eV too low on average. About a fifth of the library was added after this comparison: most of its magnets, ordered alloys and semimetals, every crystal of over 24 atoms, and those with Pr, Nd or a noble gas. Eleven electron barriers with those metals, seven of them Cr's, were then 0.77 eV off, or 0.43 without Cr on BN, which was 2.2 eV too low. Three more were stopped unfinished.", "properties": {"electron barrier": {"bar": "missed, with an error in a change of substrate of 0.63 eV, against a bar of 0.40 and 1.31 for predicting no change", "least_change_taken_as_resolved": "0.65 eV"}, "hole barrier": {"bar": "missed, with an error in a change of substrate of 0.80 eV, against a bar of 0.40 and 1.71 for predicting no change", "least_change_taken_as_resolved": "0.8 eV"}}, "failed": {"a barrier's change between two metals on one substrate": "an error of 0.44 eV, against a bar of 0.40 and 0.38 for predicting no change", "work of separation": "an error in a change of 1.04 J/m², against a bar of 0.45 and 0.54 for predicting no change"}}, "warnings": ["Nothing tests whether the two crystals would react, or whether this interface could be grown. Other faces, endings or oxygen contents can give very different values."], "caution": "Some of these results are doubtful; see the notes after them.", "substrate": {"formula": "PbTiO3", "space_group": "P4mm", "lattice_lengths_A": [3.895, 3.895, 4.133], "face": "(100)", "cells_in_the_ending": 1, "outer_planes_before_relaxing": "TiO₂, PbO at 1.9 Å", "hse06_gap_eV": 2.86, "r2scan_rvv10_gap_without_spin_orbit_coupling_eV": 2.0, "spin_orbit_coupling_included": true, "bare_ionisation_energy_eV": 6.21, "bare_electron_affinity_eV": 3.35}, "film": {"formula": "W", "space_group": "Im-3m", "lattice_lengths_A": [3.159, 3.159, 3.159], "face": "(110)", "cells_in_the_ending": 1, "outer_planes_before_relaxing": "W, W at 2.2 Å", "note": "The lattice lengths are the unstrained crystal's, and the bare levels the strained film's.", "bare_work_function_eV": 4.95}, "fit": "9 cells of W(110) on 4 of PbTiO₃(100), with [1-12] along [010], in 64.4 Å² and 154 atoms; the film is strained by +0.7% and +0.7% in the plane and −0.4% along its normal", "values": {"electron_barrier_eV": 0.29, "hole_barrier_eV": 2.56, "work_of_separation_J_per_m2": 2.25, "shortest_distance_across_A": 2.05, "interface_dipole_eV": 1.31}, "standard_errors": {"electron_barrier_eV": 0.2, "hole_barrier_eV": 0.2, "interface_dipole_eV": 0.2}, "definitions": {"electron_barrier_eV": "The substrate's conduction edge less the Fermi level.", "hole_barrier_eV": "The Fermi level less the substrate's valence edge.", "work_of_separation_J_per_m2": "The energy to part the interface into two relaxed slabs, with the film still strained.", "shortest_distance_across_A": "The shortest distance between an atom of the substrate and one of the film.", "interface_dipole_eV": "How far joining raises the film's levels against the substrate's, from where a common vacuum level puts them.", "standard_errors": "Rough allowances for tied endings, a field in a slab, charge in r²SCAN's bands or a semimetal's gap on the k-mesh. They aren't statistical, and leave out the method's own error."}, "search": ["the learned potential PET-MAD, with D3's dispersion, relaxed 32 placings of 2 pairs of endings, and has a work of separation of 2.31 J/m² for this one", "PbTiO₃ ends, before relaxing and in one cell of its face, in TiO₂, PbO at 1.9 Å"], "other_endings": ["in the same DFT with PbTiO₃ ending in PbO, TiO₂ at 1.9 Å, which ranks 1.01 J/m² behind: electron barrier 0.46 eV, hole barrier 2.40 eV, dipole +2.17 eV and work of separation 1.25 J/m² (its joined cell's furthest atom, of O, moved 0.69 Å; less sure, for charge in r²SCAN's own bands)"], "bonding": "shortest distance across 2.05 Å (W–O, the film's atom first); contacts within 1.17 times their covalent radii and 0.7 Å of both atoms' shortest: W–O 17.1 per nm² at 2.05–2.39 Å, W–Ti 6.2 per nm² at 2.53–2.74 Å", "structure": {"cell_A": [[7.791, 0.0, 0.0], [0.0, 8.266, 0.0], [0.0, 0.0, 44.8]], "symbols": "Pb O Ti O O Pb O Ti O O Pb O Ti O O Pb O Ti O O Pb O Ti O O Pb O Ti O O Pb O Ti O O Pb O Ti O O Pb O Ti O O Pb O Ti O O Pb O Ti O O Pb O Ti O O Pb O Ti O O Pb O Ti O O Pb O Ti O O Pb O Ti O O Pb O Ti O O Pb O Ti O O Pb O Ti O O Pb O Ti O O W W W W W W W W W W W W W W W W W W W W W W W W W W W W W W W W W W W W W W W W W W W W W W W W W W W W W W", "substrate_atoms": 100, "positions_from_the_learned_potential_A": [[0.01, 8.09, 7.07], [1.95, 2.58, 7.06], [1.95, 2.21, 8.91], [1.94, 0.44, 8.92], [7.79, 2.58, 8.94], [0.01, 8.25, 10.93], [1.94, 2.56, 10.91], [1.95, 2.23, 12.84], [1.95, 0.44, 12.84], [0.0, 2.54, 12.84], [0.0, 0.02, 14.79], [1.95, 2.54, 14.79], [1.95, 2.23, 16.74], [1.95, 0.44, 16.74], [0.0, 2.54, 16.74], [0.0, 0.02, 18.69], [1.95, 2.54, 18.69], [1.98, 2.29, 20.62], [1.94, 0.47, 20.68], [7.78, 2.55, 20.7], [0.1, 0.11, 22.35], [2.03, 2.6, 22.57], [1.79, 2.32, 24.48], [2.55, 0.68, 24.68], [7.71, 1.99, 24.55], [0.01, 3.96, 7.07], [1.95, 6.71, 7.06], [1.95, 6.35, 8.91], [1.94, 4.57, 8.92], [7.79, 6.71, 8.94], [0.01, 4.12, 10.93], [1.94, 6.69, 10.91], [1.95, 6.36, 12.84], [1.95, 4.58, 12.84], [0.0, 6.68, 12.84], [0.0, 4.15, 14.79], [1.95, 6.68, 14.79], [1.95, 6.36, 16.74], [1.95, 4.58, 16.74], [0.0, 6.68, 16.74], [0.0, 4.15, 18.69], [1.95, 6.68, 18.69], [1.97, 6.33, 20.61], [1.91, 4.56, 20.64], [0.02, 6.67, 20.68], [7.66, 4.2, 22.38], [2.01, 6.66, 22.62], [1.82, 6.16, 24.57], [1.48, 4.31, 24.85], [0.13, 7.18, 24.57], [3.9, 8.09, 7.07], [5.84, 2.58, 7.06], [5.85, 2.21, 8.91], [5.84, 0.44, 8.92], [3.89, 2.58, 8.94], [3.9, 8.25, 10.93], [5.84, 2.56, 10.91], [5.84, 2.23, 12.84], [5.84, 0.44, 12.84], [3.9, 2.54, 12.84], [3.9, 0.02, 14.79], [5.84, 2.54, 14.79], [5.84, 2.23, 16.74], [5.84, 0.44, 16.74], [3.9, 2.54, 16.74], [3.9, 0.02, 18.69], [5.84, 2.54, 18.69], [5.8, 2.23, 20.61], [5.86, 0.44, 20.66], [3.9, 2.55, 20.62], [3.77, 0.04, 22.58], [5.77, 2.62, 22.6], [5.78, 2.01, 24.53], [5.31, 0.21, 24.61], [4.08, 3.04, 24.9], [3.9, 3.96, 7.07], [5.84, 6.71, 7.06], [5.85, 6.35, 8.91], [5.84, 4.57, 8.92], [3.89, 6.71, 8.94], [3.9, 4.12, 10.93], [5.84, 6.69, 10.91], [5.84, 6.36, 12.84], [5.84, 4.58, 12.84], [3.9, 6.68, 12.84], [3.9, 4.15, 14.79], [5.84, 6.68, 14.79], [5.84, 6.36, 16.74], [5.84, 4.58, 16.74], [3.9, 6.68, 16.74], [3.9, 4.15, 18.69], [5.84, 6.68, 18.69], [5.81, 6.39, 20.63], [5.89, 4.59, 20.67], [3.89, 6.63, 20.61], [3.97, 4.2, 22.7], [5.81, 6.61, 22.59], [6.09, 6.66, 24.51], [6.37, 4.85, 25.05], [3.79, 6.12, 24.98], [3.93, 4.64, 37.74], [2.63, 3.72, 35.6], [3.93, 4.64, 33.39], [2.63, 3.72, 31.16], [3.92, 4.64, 28.95], [2.6, 3.68, 26.67], [3.93, 7.4, 37.74], [2.63, 6.48, 35.6], [3.93, 7.4, 33.39], [2.63, 6.48, 31.17], [3.96, 7.41, 28.99], [2.74, 6.52, 26.89], [6.53, 6.48, 37.74], [5.23, 5.56, 35.6], [6.52, 6.48, 33.39], [5.23, 5.55, 31.16], [6.53, 6.48, 28.92], [5.2, 5.56, 26.74], [1.34, 5.56, 37.74], [0.04, 4.64, 35.6], [1.33, 5.56, 33.39], [0.03, 4.64, 31.15], [1.33, 5.55, 28.94], [0.01, 4.63, 26.65], [3.93, 1.89, 37.74], [2.63, 0.97, 35.6], [3.93, 1.89, 33.39], [2.62, 0.97, 31.17], [3.91, 1.88, 28.97], [2.6, 0.88, 26.74], [6.53, 0.97, 37.74], [5.23, 0.05, 35.6], [6.52, 0.97, 33.39], [5.23, 0.05, 31.18], [6.53, 0.96, 28.94], [5.27, 0.09, 26.75], [1.34, 0.05, 37.74], [0.04, 7.4, 35.6], [1.33, 0.05, 33.39], [0.03, 7.39, 31.17], [1.32, 0.05, 28.96], [0.09, 7.36, 26.73], [6.53, 3.72, 37.74], [5.23, 2.81, 35.6], [6.52, 3.72, 33.39], [5.23, 2.81, 31.17], [6.54, 3.73, 28.91], [5.1, 2.77, 26.85], [1.34, 2.8, 37.74], [0.04, 1.89, 35.6], [1.33, 2.8, 33.39], [0.03, 1.89, 31.17], [1.34, 2.8, 28.9], [7.76, 1.87, 26.7]], "relaxed_positions_A": [[0.01, 8.09, 7.07], [1.95, 2.58, 7.06], [1.95, 2.21, 8.91], [1.94, 0.44, 8.92], [7.79, 2.58, 8.94], [0.01, 8.25, 10.93], [1.94, 2.56, 10.91], [1.95, 2.23, 12.84], [1.95, 0.44, 12.84], [0.0, 2.54, 12.84], [0.0, 0.02, 14.79], [1.95, 2.54, 14.79], [1.95, 2.23, 16.74], [1.95, 0.44, 16.74], [0.0, 2.54, 16.74], [0.0, 0.02, 18.69], [1.95, 2.54, 18.69], [1.99, 2.26, 20.63], [1.96, 0.46, 20.66], [7.79, 2.54, 20.69], [0.05, 0.07, 22.45], [2.03, 2.59, 22.58], [1.84, 2.38, 24.51], [2.63, 0.75, 24.73], [7.79, 1.96, 24.58], [0.01, 3.96, 7.07], [1.95, 6.71, 7.06], [1.95, 6.35, 8.91], [1.94, 4.57, 8.92], [7.79, 6.71, 8.94], [0.01, 4.12, 10.93], [1.94, 6.69, 10.91], [1.95, 6.36, 12.84], [1.95, 4.58, 12.84], [0.0, 6.68, 12.84], [0.0, 4.15, 14.79], [1.95, 6.68, 14.79], [1.95, 6.36, 16.74], [1.95, 4.58, 16.74], [0.0, 6.68, 16.74], [0.0, 4.15, 18.69], [1.95, 6.68, 18.69], [1.95, 6.35, 20.63], [1.87, 4.57, 20.65], [-0.01, 6.7, 20.63], [7.73, 4.18, 22.38], [1.88, 6.69, 22.58], [1.82, 6.19, 24.56], [1.58, 4.33, 24.83], [0.08, 7.13, 24.63], [3.9, 8.09, 7.07], [5.84, 2.58, 7.06], [5.85, 2.21, 8.91], [5.84, 0.44, 8.92], [3.89, 2.58, 8.94], [3.9, 8.25, 10.93], [5.84, 2.56, 10.91], [5.84, 2.23, 12.84], [5.84, 0.44, 12.84], [3.9, 2.54, 12.84], [3.9, 0.02, 14.79], [5.84, 2.54, 14.79], [5.84, 2.23, 16.74], [5.84, 0.44, 16.74], [3.9, 2.54, 16.74], [3.9, 0.02, 18.69], [5.84, 2.54, 18.69], [5.81, 2.22, 20.64], [5.82, 0.44, 20.66], [3.9, 2.58, 20.62], [3.78, -0.04, 22.71], [5.8, 2.59, 22.61], [5.88, 2.04, 24.58], [5.46, 0.22, 24.65], [4.2, 3.09, 24.92], [3.9, 3.96, 7.07], [5.84, 6.71, 7.06], [5.85, 6.35, 8.91], [5.84, 4.57, 8.92], [3.89, 6.71, 8.94], [3.9, 4.12, 10.93], [5.84, 6.69, 10.91], [5.84, 6.36, 12.84], [5.84, 4.58, 12.84], [3.9, 6.68, 12.84], [3.9, 4.15, 14.79], [5.84, 6.68, 14.79], [5.84, 6.36, 16.74], [5.84, 4.58, 16.74], [3.9, 6.68, 16.74], [3.9, 4.15, 18.69], [5.84, 6.68, 18.69], [5.82, 6.38, 20.63], [5.91, 4.58, 20.66], [3.88, 6.61, 20.62], [3.99, 4.17, 22.69], [5.85, 6.59, 22.59], [5.95, 6.59, 24.53], [6.48, 4.9, 25.16], [3.71, 6.3, 24.63], [4.08, 4.62, 37.8], [2.78, 3.7, 35.66], [4.07, 4.62, 33.45], [2.76, 3.7, 31.22], [4.06, 4.62, 29.03], [2.76, 3.69, 26.74], [4.08, 7.37, 37.8], [2.78, 6.46, 35.66], [4.07, 7.37, 33.45], [2.77, 6.46, 31.23], [4.08, 7.39, 29.04], [2.91, 6.5, 26.87], [6.67, 6.46, 37.8], [5.37, 5.54, 35.66], [6.67, 6.46, 33.45], [5.37, 5.53, 31.23], [6.68, 6.46, 28.99], [5.41, 5.56, 26.93], [1.48, 5.54, 37.8], [0.18, 4.62, 35.66], [1.47, 5.54, 33.45], [0.18, 4.62, 31.22], [1.48, 5.53, 28.97], [0.17, 4.6, 26.73], [4.08, 1.86, 37.8], [2.78, 0.95, 35.66], [4.07, 1.86, 33.45], [2.76, 0.95, 31.23], [4.04, 1.86, 29.03], [2.73, 0.89, 26.77], [6.67, 0.95, 37.8], [5.37, 0.03, 35.66], [6.67, 0.94, 33.45], [5.37, 0.02, 31.23], [6.67, 0.94, 29.0], [5.37, 0.07, 26.79], [1.48, 0.03, 37.8], [0.18, 7.37, 35.66], [1.47, 0.03, 33.45], [0.18, 7.37, 31.23], [1.47, 0.02, 28.99], [0.2, 7.36, 26.74], [6.67, 3.7, 37.8], [5.37, 2.78, 35.66], [6.67, 3.7, 33.45], [5.37, 2.78, 31.23], [6.69, 3.7, 29.0], [5.26, 2.76, 26.93], [1.48, 2.78, 37.8], [0.18, 1.86, 35.66], [1.47, 2.78, 33.45], [0.18, 1.86, 31.23], [1.47, 2.78, 28.96], [7.9, 1.85, 26.75]], "largest_force_eV_per_A": 0.025}, "notes_on_the_results": {"known_limit": "Against measurements of liquid metals on crystals with a gap, this method's works of separation did worse than predicting no change. They are those of ideal, clean faces, and can be many times the measured ones, above all on diamond, SiC and nitrides. ", "warnings": ["The Fermi level has reached r²SCAN's own conduction band, whose carriers hold it back, so the barriers are less sure. The edges are read just behind the relaxed atoms."]}, "run_times": ["structure search with the learned potential PET-MAD and D3 (154 atoms): 419 s on 16 vCPUs (AMD EPYC).", "r²SCAN+rVV10 potentials and edges of a bulk crystal in our DFT code (5 atoms): 4 s on 16 vCPUs (AMD EPYC).", "HSE06 band edges of a bulk crystal in our DFT code (5 atoms): 10 s on 16 vCPUs (AMD EPYC).", "r²SCAN+rVV10 relaxation of a slab in our DFT code, 5 runs (54 to 154 atoms): 29 to 1,220 s each on 16 vCPUs (AMD EPYC, Intel Xeon).", "r²SCAN+rVV10 single point of a slab in our DFT code, 5 runs (54 to 154 atoms): 85 to 376 s each on 16 vCPUs (AMD EPYC, Intel Xeon)."]}